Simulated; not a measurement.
{"formula": "BiO2", "space_group": "Pnna", "property": "phonon spectrum", "method": {"name": "harmonic phonons by finite displacements in r²SCAN", "program": "Our DFT code for the forces and phonopy 4.13 for the interpolation, with our own scripts for the force constants and sums", "known_error": "In our tests of r²SCAN, 11 of 136 crystals with a measured structure had an imaginary mode, and in 7 crystals whose lowest mode was at 20i to 73i cm⁻¹, VASP's lay within 9 cm⁻¹ of it."}, "notes": ["The force constants are from frozen waves at 8 distinct wavevectors, on a superlattice that is at least 10 Å across.", "The LO–TO splitting is from Born charges and ε∞ found by perturbation theory in our DFT code with r²SCAN.", "The zone's boundary is listed only where a wave doubles the cell.", "The dispersion's lines are in the reciprocal axes of the conventional cell, and run from Γ up to the wave that doubles the primitive cell. A point with * is interpolated, which is least sure for the lowest branches, and can make a real mode imaginary. At ζ = 0 the longitudinal modes have their shift for that direction.", "A negative frequency is an imaginary one.", "Wavevectors q are in the reciprocal axes of the conventional cell.", "The vibrations are calculated without spin–orbit coupling, which can shift them with such heavy atoms.", "The remaining notes are on the crystal's structure and ground state.", "The gap in r²SCAN is typically 20 to 30% too narrow, by our tests."], "caution": "Some of these results are doubtful; see the notes after them.", "values": {"has_imaginary_modes": true, "most_imaginary_frequency_cm-1": -19, "most_imaginary_at": "Γ", "highest_frequency_cm-1": 678, "optical_frequencies_at_gamma_cm-1": [-19, 43, 56, 56, 59, 68, 72, 74, 76, 97, 97, 102, 122, 128, 136, 137, 147, 148, 149, 152, 161, 166, 182, 184, 184, 188, 191, 194, 194, 204, 205, 215, 220, 246, 256, 302, 308, 311, 318, 320, 339, 342, 346, 351, 366, 390, 391, 407, 417, 418, 428, 436, 446, 466, 498, 532, 548, 548, 549, 553, 560, 565, 617, 628, 630, 658, 660, 666, 666], "frequencies_at_zone_boundary_cm-1": {"q = (0, 1/2, 0)": [1, 1, 27, 27, 50, 50, 58, 58, 61, 61, 81, 81, 91, 91, 109, 109, 129, 129, 146, 146, 154, 154, 172, 172, 174, 174, 187, 187, 188, 188, 195, 195, 207, 207, 213, 213, 254, 254, 305, 305, 319, 319, 326, 326, 349, 349, 376, 376, 402, 402, 419, 419, 422, 422, 442, 442, 494, 494, 536, 536, 551, 551, 558, 558, 623, 623, 631, 631, 663, 663, 663, 663], "q = (0, 1/2, 1/2)": [43, 43, 60, 60, 65, 65, 80, 80, 82, 82, 93, 93, 97, 97, 109, 109, 122, 122, 132, 132, 151, 151, 160, 160, 171, 171, 176, 176, 177, 177, 200, 200, 206, 206, 245, 245, 273, 273, 274, 274, 328, 328, 336, 336, 346, 346, 373, 373, 373, 373, 407, 407, 418, 418, 432, 432, 494, 494, 519, 519, 523, 523, 594, 594, 604, 604, 625, 625, 667, 667, 673, 673], "q = (1/2, 0, 1/2)": [47, 47, 60, 60, 64, 64, 72, 72, 84, 84, 88, 88, 110, 110, 120, 120, 136, 136, 141, 141, 157, 157, 157, 157, 168, 168, 174, 174, 205, 205, 205, 205, 220, 220, 228, 228, 271, 271, 278, 278, 336, 336, 344, 344, 354, 354, 359, 359, 389, 389, 392, 392, 425, 425, 432, 432, 492, 492, 522, 522, 568, 568, 578, 578, 600, 600, 643, 643, 657, 657, 673, 673], "q = (1/2, 0, 0)": [48, 48, 59, 59, 74, 74, 86, 86, 89, 89, 96, 96, 108, 108, 118, 118, 130, 130, 150, 150, 151, 151, 157, 157, 178, 178, 181, 181, 184, 184, 194, 194, 218, 218, 229, 229, 264, 264, 275, 275, 324, 324, 344, 344, 352, 352, 363, 363, 389, 389, 395, 395, 444, 444, 458, 458, 518, 518, 519, 519, 549, 549, 592, 592, 594, 594, 637, 637, 653, 653, 667, 667], "q = (0, 0, 1/2)": [50, 50, 60, 60, 65, 65, 71, 71, 88, 88, 88, 88, 100, 100, 112, 112, 121, 121, 128, 128, 153, 153, 164, 164, 168, 168, 172, 172, 180, 180, 199, 199, 205, 205, 248, 248, 266, 266, 280, 280, 326, 326, 337, 337, 353, 353, 366, 366, 372, 372, 411, 411, 415, 415, 433, 433, 497, 497, 512, 512, 526, 526, 592, 592, 606, 606, 630, 630, 658, 658, 678, 678], "q = (1/2, 1/2, 1/2)": [51, 51, 54, 54, 60, 60, 79, 79, 88, 88, 89, 89, 102, 102, 126, 126, 132, 132, 139, 139, 149, 149, 164, 164, 167, 167, 177, 177, 200, 200, 213, 213, 222, 222, 225, 225, 266, 266, 281, 281, 342, 342, 346, 346, 351, 351, 356, 356, 385, 385, 397, 397, 425, 425, 428, 428, 491, 491, 528, 528, 564, 564, 574, 574, 617, 617, 625, 625, 667, 667, 669, 669], "q = (1/2, 1/2, 0)": [61, 61, 61, 61, 68, 68, 68, 68, 101, 101, 101, 101, 110, 110, 110, 110, 136, 136, 136, 136, 157, 157, 157, 157, 180, 180, 180, 180, 189, 189, 189, 189, 224, 224, 224, 224, 270, 270, 270, 270, 332, 332, 332, 332, 358, 358, 358, 358, 393, 393, 393, 393, 451, 451, 451, 451, 518, 518, 518, 518, 561, 561, 561, 561, 623, 623, 623, 623, 661, 661, 661, 661]}, "dispersion_cm-1": {"(ζ, 0, 0)": {"ζ = 0": [-19, 0, 0, 0, 43, 55, 56, 59, 68, 72, 73, 76, 97, 97, 102, 128, 130, 136, 137, 147, 148, 152, 157, 161, 166, 182, 184, 184, 188, 191, 194, 204, 205, 206, 215, 220, 246, 256, 302, 308, 318, 320, 339, 342, 346, 351, 363, 366, 391, 407, 417, 418, 428, 436, 445, 446, 466, 498, 532, 548, 549, 553, 560, 565, 617, 626, 629, 630, 658, 660, 666, 666], "ζ = 1/4*": [20, 35, 49, 53, 55, 65, 76, 80, 82, 89, 92, 94, 95, 99, 100, 120, 126, 134, 136, 144, 148, 156, 161, 162, 163, 175, 177, 184, 188, 197, 202, 205, 207, 220, 224, 230, 237, 248, 292, 301, 320, 323, 342, 343, 344, 354, 359, 368, 392, 394, 406, 406, 428, 450, 450, 454, 488, 514, 521, 536, 537, 564, 566, 573, 611, 615, 630, 640, 655, 659, 662, 667], "ζ = 1/2": [48, 48, 59, 59, 74, 74, 86, 86, 89, 89, 96, 96, 108, 108, 118, 118, 130, 130, 150, 150, 151, 151, 157, 157, 178, 178, 181, 181, 184, 184, 194, 194, 218, 218, 229, 229, 264, 264, 275, 275, 324, 324, 344, 344, 352, 352, 363, 363, 389, 389, 395, 395, 444, 444, 458, 458, 518, 518, 519, 519, 549, 549, 592, 592, 594, 594, 637, 637, 653, 653, 667, 667]}, "(0, ζ, 0)": {"ζ = 0": [-18, 0, 0, 0, 43, 55, 56, 59, 68, 73, 73, 76, 97, 97, 102, 122, 128, 137, 147, 148, 149, 149, 152, 166, 182, 184, 184, 187, 188, 191, 194, 194, 205, 206, 215, 220, 246, 256, 302, 308, 311, 320, 328, 339, 342, 351, 366, 390, 391, 407, 417, 418, 420, 428, 436, 446, 489, 498, 532, 548, 548, 549, 553, 560, 617, 628, 630, 636, 658, 660, 666, 666], "ζ = 1/4*": [-14, 6, 14, 29, 38, 55, 56, 57, 66, 67, 75, 84, 94, 95, 101, 121, 124, 134, 142, 149, 152, 153, 161, 168, 178, 180, 184, 187, 190, 190, 194, 195, 205, 208, 212, 218, 249, 256, 303, 307, 313, 321, 325, 334, 344, 351, 369, 383, 397, 405, 418, 419, 420, 426, 438, 445, 491, 497, 533, 542, 549, 553, 554, 560, 619, 628, 629, 634, 659, 661, 665, 665], "ζ = 1/2": [1, 1, 27, 27, 50, 50, 58, 58, 61, 61, 81, 81, 91, 91, 109, 109, 129, 129, 146, 146, 154, 154, 172, 172, 174, 174, 187, 187, 188, 188, 195, 195, 207, 207, 213, 213, 254, 254, 305, 305, 319, 319, 326, 326, 349, 349, 376, 376, 402, 402, 419, 419, 422, 422, 442, 442, 494, 494, 536, 536, 551, 551, 558, 558, 623, 623, 631, 631, 663, 663, 663, 663]}, "(0, 0, ζ)": {"ζ = 0": [-19, 0, 0, 0, 43, 55, 56, 59, 68, 72, 73, 76, 97, 97, 102, 122, 128, 136, 137, 147, 148, 149, 152, 161, 166, 182, 184, 184, 188, 194, 194, 204, 205, 215, 220, 239, 246, 258, 302, 308, 311, 318, 339, 342, 346, 351, 358, 366, 390, 391, 407, 417, 418, 428, 436, 447, 466, 498, 532, 548, 549, 553, 560, 565, 615, 628, 630, 651, 658, 660, 666, 666], "ζ = 1/4*": [30, 33, 46, 52, 56, 58, 64, 65, 72, 74, 77, 83, 93, 102, 107, 118, 124, 127, 133, 140, 155, 157, 161, 162, 164, 174, 180, 182, 186, 187, 194, 198, 208, 212, 226, 247, 250, 258, 294, 301, 315, 324, 337, 340, 351, 356, 357, 365, 377, 393, 403, 411, 411, 420, 440, 442, 484, 491, 515, 520, 541, 551, 571, 589, 607, 617, 636, 640, 649, 663, 673, 674], "ζ = 1/2": [50, 50, 60, 60, 65, 65, 71, 71, 88, 88, 88, 88, 100, 100, 112, 112, 121, 121, 128, 128, 153, 153, 164, 164, 168, 168, 172, 172, 180, 180, 199, 199, 205, 205, 248, 248, 266, 266, 280, 280, 326, 326, 337, 337, 353, 353, 366, 366, 372, 372, 411, 411, 415, 415, 433, 433, 497, 497, 512, 512, 526, 526, 592, 592, 606, 606, 630, 630, 658, 658, 678, 678]}}, "density_of_states": {"bin_width_cm-1": 40, "percent_of_modes": [1, 10, 10, 10, 11, 7, 4, 2, 9, 5, 6, 2, 4, 4, 3, 5, 6], "percent_imaginary": "<0.1"}, "mean_frequency_cm-1": null, "zero_point_energy_meV_per_atom": null, "vibrational_entropy_J_per_K_mol_atoms": null, "isochoric_heat_capacity_J_per_K_mol_atoms": null}, "structure": {"cell": {"a": 5.805, "b": 12.079, "c": 5.096}, "sites": [["Bi", "4c", 0.25, 0, 0.2237], ["Bi", "4d", 0.6313, 0.25, 0.25], ["O", "8e", 0.0761, 0.0951, 0.9255], ["O", "8e", 0.1283, 0.6792, 0.0047]], "relaxed_in": "r²SCAN", "starting_structure": "a guess, made by putting other elements into another crystal's structure, and relaxing or resizing it with learned potentials"}, "ground_state": {"method": "r²SCAN", "program": "our DFT code", "energy_above_hull_meV_per_atom": 1, "magnetic_order": "none"}, "notes_on_the_results": {"notes": ["There are imaginary modes at 1 of the 8 wavevectors that were calculated. The lowest calculated mode is 19i cm⁻¹ at Γ. It has 53% of its kinetic energy on O and 47% on Bi. O moves furthest. So the crystal would probably distort at 0 K, unless zero-point motion prevents it. Heat can make such a structure stable, which harmonic phonons can't show.", "The optical frequencies at Γ are without the shift of the longitudinal modes, which takes none above the highest.", "The sums over the modes don't count as values, since they need every mode to be real. With every imaginary mode taken as a real one of the same size, the sums over the zone give a mean frequency of 297 cm⁻¹, a zero-point energy of 55.2 meV per atom, and at 298 K an entropy of 25.1 and a heat capacity of 20.3 J/(K·mol of atoms). The lowest gap in the spectrum runs from 458 to 466 cm⁻¹."]}, "run_times": {"this_property": ["Our DFT code, r²SCAN single point (24 atoms, 64 k-points): 36 s on 4 vCPUs (AMD EPYC).", "Our DFT code, r²SCAN single point, 85 runs: from 11 s (24 atoms, 64 k-points) to 64 s (48 atoms, 32 k-points) on 16 vCPUs (AMD EPYC), summing to 52 min.", "Our DFT code, r²SCAN DFPT permittivity and Born charges with their ground state (24 atoms, 48 k-points, further k-points of its own for the field's response): 31 s on 16 vCPUs (AMD EPYC).", "phonopy, phonon spectrum and thermal properties from given force constants (24 atoms): 4 s on 4 vCPUs (AMD EPYC).", "phonopy, phonon density of states from given force constants (24 atoms): 2 s on 4 vCPUs (AMD EPYC).", "phonopy, phonon dispersion from given force constants (24 atoms): 2 s on 4 vCPUs (AMD EPYC).", "Together these used 14 vCPU-hours."]}}